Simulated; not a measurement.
{"solid": "TiO2", "about": "A crystal that was tested as a rival to conductors in their atomic layer deposition. It may be unstable, or no solid at these temperatures. It was relaxed from 4 structures of databases, of which the lowest goes on, with no shaking. No other forms were searched, so this needn't be the lowest or the usual one.", "method": "Plane-wave PAW DFT, with no Hubbard U or spin–orbit coupling. rev-vdW-DF2 made the structures, and the other functionals are single points on those. Each energy had a search for lower electronic states, and is extrapolated to no smearing. optB88-vdW is close kin to rev-vdW-DF2, so their agreement shows little, and RPBE has no dispersion, which leaves layered and molecular crystals strained or unbound. Every functional's thermal terms come from rev-vdW-DF2's harmonic phonons (by phonopy), at a fixed volume, with no electronic, magnetic or configurational entropy. Melting, sublimation and other changes of phase are ignored.", "lab_check": "This sort of solid hasn't been checked against measurements here.", "formation_in_eV_an_atom": {"from": "solid Ti and O₂ as an ideal gas at 1 bar", "static_energy": {"rev-vdW-DF2": -3.21, "r²SCAN+rVV10": -3.386, "optB88-vdW": -3.307, "RPBE": -2.845}, "agreement_on_that": "The methods agree on the sign, and range over 0.54 eV an atom, or 17% of their mean.", "enthalpy_at_298_K": {"rev-vdW-DF2": -3.199, "r²SCAN+rVV10": -3.374, "optB88-vdW": -3.296, "RPBE": -2.833}, "free_energy_at_200_°C": {"rev-vdW-DF2": -2.897, "r²SCAN+rVV10": -3.073, "optB88-vdW": -2.995, "RPBE": -2.532}, "free_energy_at_300_°C": {"rev-vdW-DF2": -2.835, "r²SCAN+rVV10": -3.011, "optB88-vdW": -2.932, "RPBE": -2.469}, "free_energy_at_400_°C": {"rev-vdW-DF2": -2.773, "r²SCAN+rVV10": -2.949, "optB88-vdW": -2.871, "RPBE": -2.408}}, "in_rev-vdW-DF2": {"space_group": "Pbca (61)", "volume_in_Å³_an_atom": 10.81, "shortest_distances_in_Å": {"O–O": 2.509, "O–Ti": 1.86, "Ti–Ti": 2.956}, "structure": {"cell": {"a_Å": 5.146, "b_Å": 9.214, "c_Å": 5.474, "alpha": 90.0, "beta": 90.0, "gamma": 90.0}, "fractional_positions": "Ti 0.1387 0.8711 0.9059; Ti 0.6387 0.6289 0.0941; Ti 0.3613 0.1289 0.4059; Ti 0.8613 0.3711 0.5941; Ti 0.8613 0.1289 0.0941; Ti 0.3613 0.3711 0.9059; Ti 0.6387 0.8711 0.5941; Ti 0.1387 0.6289 0.4059; O 0.4643 0.7698 0.8909; O 0.9643 0.7302 0.1091; O 0.0357 0.2302 0.3909; O 0.5357 0.2698 0.6091; O 0.5357 0.2302 0.1091; O 0.0357 0.2698 0.8909; O 0.9643 0.7698 0.6091; O 0.4643 0.7302 0.3909; O 0.8154 0.5099 0.3513; O 0.3154 0.9901 0.6487; O 0.6846 0.4901 0.8513; O 0.1846 0.0099 0.1487; O 0.1846 0.4901 0.6487; O 0.6846 0.0099 0.3513; O 0.3154 0.5099 0.1487; O 0.8154 0.9901 0.8513"}, "other_forms": [{"space_group": "I4_1/amd (141)", "higher_by_eV_an_atom": 0.0}, {"space_group": "Pbcn (60)", "higher_by_eV_an_atom": 0.0}, {"space_group": "P4_2/mnm (136)", "higher_by_eV_an_atom": 0.009}], "phonons": {"atoms_in_the_supercell": 96, "highest_in_cm⁻¹_with_no_LO–TO_splitting": 861, "zero_point_energy_in_eV_an_atom": 0.07, "entropy_at_298_K_in_J/K_a_mole_of_formula_units": 50.7}}, "Kohn–Sham_gap_in_eV_on_the_k-mesh,_which_can_miss_the_band_edges_or_a_crossing": {"rev-vdW-DF2": 2.33, "r²SCAN+rVV10": 2.71, "optB88-vdW": 2.34, "RPBE": 2.39}, "run_times": ["rev-vdW-DF2 relaxation of a crystal, 4 runs (6 to 24 atoms): 4 to 7 s each on 16 vCPUs (AMD EPYC).", "rev-vdW-DF2 single point, with a search for lower electronic states, 4 runs (6 to 24 atoms): 4 to 9 s each on 16 vCPUs (AMD EPYC).", "r²SCAN+rVV10 single point, with a search for lower electronic states (24 atoms): 19 s on 16 vCPUs (AMD EPYC).", "optB88-vdW single point, with a search for lower electronic states (24 atoms): 12 s on 16 vCPUs (AMD EPYC).", "RPBE single point, with a search for lower electronic states (24 atoms): 9 s on 16 vCPUs (AMD EPYC).", "rev-vdW-DF2 forces for phonopy's finite displacements, in the DFT code (96 atoms): 241 s on 16 vCPUs (AMD EPYC)."]}